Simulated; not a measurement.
{"reaction": "MoO2Br2 + AlI3 → MoO2BrI + AlBrI2", "what": "Exchange of ligands in the gas: Br on Mo changes places with I on the Al of AlI3.", "about": "One reaction of two uncharged molecules in the gas. The first is a precursor for atomic layer or chemical vapour deposition, a fragment of one or the product of its earlier exchanges, and the other a co-reactant, etchant, by-product or radical that it may meet. Such reactions run where doses overlap, and are only analogues of those on a surface. The reaction was listed by rule, so the same pair may react faster in another way, and its molecules may never have been made. Each is taken as a monomer, though some, such as BH3 and many of Al's, dimerise. Formulas show which atoms are joined, and no multiple bonds.", "method": {"program": "PySCF 2.15.1, in Gaussian basis sets with density fitting. Elements beyond Kr have scalar-relativistic core potentials, and lighter ones no relativity.", "search": "The learned potential OrbMol-v2 searched each molecule's shapes, conformers and spins. It sought the path from random guesses with the bonds half made, and by drawing the free molecules together, and followed each saddle down on both sides. Isomers of one complex are taken to interconvert freely.", "structures": "The lowest few forms of each molecule and the lowest path's saddles were relaxed in ωB97X-D3(BJ), in def2-TZVP with def2-SVP on C and H. So were that path's intermediates, and the reactants' complex and the deepest one where the potential binds them by over 34 kJ/mol, in one whole spin. That functional also gave the harmonic vibrations (by finite differences), the dipoles, the Mayer bond orders and the Hirshfeld charges, whose free atoms are spherical, spin-restricted Hartree–Fock ones.", "energies": "Single points on those structures in def2-TZVPD, with no counterpoise correction. ωB97M-V is the main method, and each molecule has the spin that is lowest in it. Open shells are unrestricted, and so is a singlet saddle, pair's complex or molecule with a partly filled d shell, where ωB97X-D3(BJ) finds that lower. Those states were tested for stability only in that functional, from which the others start. The d⁰ molecules of Cr, Ru and Os were tested too, unless a doubt says otherwise, but are taken as open shells only where all four functionals prefer that by 8 kJ/mol or more, since exact exchange favours it. Other singlet molecules are restricted and untested. r²SCAN has no exact exchange, and usually puts barriers too low. Spin–orbit coupling is left out, but for the levels of free O, OH and halogen atoms, which are from separate first-order PBE0 runs in our DFT code.", "CCSD(T)": "On restricted Hartree–Fock orbitals with a frozen core, in def2-TZVPP, plus MP2's change on going to def2-QZVPP. It isn't extrapolated to a complete basis. Transition metals' outer s and p shells, and the d shells of Ga to Br and In to I, are correlated in these valence bases with no counterpoise correction, which overbinds their saddles and complexes (by up to 26 kJ/mol, or 39%, in a few tests in MP2).", "thermal_terms": "Ideal gases at 1 bar, of rigid rotors with unscaled harmonic vibrations, each in one conformer. The entropy of modes under about 100 cm⁻¹ is damped by Grimme's formula. All the methods share these terms.", "rates": "Transition-state theory from the free reactants over each saddle, with Eckart's tunnelling. That is in series with their meeting, as hard spheres 5 Å across, and with the products' parting, by detailed balance with such a meeting (or for a single product, with its falling apart at kT/h). They're forward rates, in the limit of high pressure, with any complex in a steady state. An error of 10 kJ/mol changes one eightfold at 300 °C. The shared entropies' error can be tenfold too, and isn't in the spread."}, "known_errors": ["Against measurements on small molecules, ωB97M-V missed three of our five marks. Its reaction enthalpies are off by 7 kJ/mol on average (8%) in 27 cases with no transition metal, which passed, and by 20 (24%) in 14 with one, which missed. Its 16 rates of abstraction are off threefold on average, which passed. Its 12 other rates are off twentyfold, and their changes between like cases by 106%, which missed. The worst are its only two of transition metals: Ti(NMe2)4 with NH3 is ten million times too slow, for no known reason, and Fe(CO)4 with H2, which changes spin, 20,000 times too fast. Its 20 activation energies are off by 7 kJ/mol (42%), which missed. In that order CCSD(T), which lacks that Ti case, is off by 6%, 16%, elevenfold, eightfold and 21%. Four more cases have no calculated rate. Nearly all the rates are of silanes and germanes, and none is of Mo, W, Ru, Rh or Ir, nor of an exchange between centres, a silylation, an addition to an oxo or a transfer of O.", "In 47 random cases with a rate, most of them small, a separate search from other random starts gave one over ten times higher in 1 (2%), by 300,000 times, and over ten times lower in 2.", "DFT refines only the potential's lowest saddle for a stage, unless that fails. "], "molecules": {"MoO2Br2": {"spin": "singlet", "reacting_bonds": ["Mo–Br 2.38 Å, order 1.03"], "charges_e": ["Mo +0.83"], "dipole_D": 1.25, "symmetry_number": 2}, "AlI3": {"spin": "singlet", "reacting_bonds": ["Al–I 2.43 Å, order 1.29"], "charges_e": ["Al +0.35"], "dipole_D": 0.01, "symmetry_number": 6}, "MoO2BrI": {"spin": "singlet", "reacting_bonds": ["Mo–I 2.57 Å, order 1.13"], "charges_e": ["Mo +0.79"], "dipole_D": 1.55, "symmetry_number": 1}, "AlBrI2": {"spin": "singlet", "reacting_bonds": ["Al–Br 2.23 Å, order 1.26"], "charges_e": ["Al +0.38"], "dipole_D": 0.42, "symmetry_number": 2}}, "reaction_enthalpy_at_298_K_kJ_mol": {"ωB97M-V": -5.0, "PW6B95-D3(BJ)": -5.7, "PBE0-D3(BJ)": -4.5, "r²SCAN-D4": -5.6, "CCSD(T)": -8.0, "range": "3.5 kJ/mol, of values near zero", "signs": "agree"}, "of_which_zero_point_kJ_mol": 0.0, "reaction_entropy_at_298_K_J_mol_K": 15.5, "ωB97M-V_reaction_free_energy_at_1_bar_kJ_mol": {"100 °C": -10.8, "200 °C": -12.4, "300 °C": -14.0, "400 °C": -15.6}, "paths": [{"whole_spin": "singlet", "tries": 64, "path": "The lowest found. A lower one may exist.", "stages": [{"no_barrier": "On the potential the free reactants can fall together into an intermediate with both the old and the new bonds with no barrier. ωB97X-D3(BJ) single points at 22 places on that approach, from +1 to -91 kJ/mol over those molecules in their lowest spins, show none over 4 kJ/mol, though one between two of them wouldn't show, and that functional and basis tend to bind more than ωB97M-V does."}, {"no_barrier": "On the potential the free products can fall together into an intermediate with both the old and the new bonds with no barrier. ωB97X-D3(BJ) single points at 19 places on that approach, from +1 to -84 kJ/mol over those molecules in their lowest spins, show none over 4 kJ/mol, though one between two of them wouldn't show, and that functional and basis tend to bind more than ωB97M-V does."}], "lowest_complexes_found": [{"what": "the products' complex", "enthalpy_over_the_free_reactants_at_298_K_kJ_mol": {"ωB97M-V": -88.7, "PW6B95-D3(BJ)": -102.6, "PBE0-D3(BJ)": -94.9, "r²SCAN-D4": -90.9, "range": "13.9 kJ/mol, 15% of their mean size", "signs": "agree"}, "entropy_at_298_K_J_mol_K": -178.9, "parting": ["Mo–Br 2.98 Å, order 0.41", "Al–I 4.29 Å, order 0.00"], "forming": ["Mo–I 2.55 Å, order 1.33", "Al–Br 2.33 Å, order 0.81"], "other_bonds_between_the_two": ["O–Al 1.85 Å, order 0.65"], "charge_on_the_first_reactants_atoms_e": 0.03}, {"what": "the reactants' complex", "enthalpy_over_the_free_reactants_at_298_K_kJ_mol": {"ωB97M-V": -74.3, "PW6B95-D3(BJ)": -86.4, "PBE0-D3(BJ)": -81.4, "r²SCAN-D4": -75.0, "range": "12.1 kJ/mol, 15% of their mean size", "signs": "agree"}, "entropy_at_298_K_J_mol_K": -179.9, "parting": ["Mo–Br 2.37 Å, order 1.17", "Al–I 2.53 Å, order 0.80"], "forming": ["Mo–I 3.13 Å, order 0.49", "Al–Br 4.37 Å, order 0.00"], "other_bonds_between_the_two": ["O–Al 1.86 Å, order 0.64"], "charge_on_the_first_reactants_atoms_e": 0.16}, {"what": "an intermediate with both the old and the new bonds", "enthalpy_over_the_free_reactants_at_298_K_kJ_mol": {"ωB97M-V": -42.7, "PW6B95-D3(BJ)": -49.4, "PBE0-D3(BJ)": -47.4, "r²SCAN-D4": -31.0, "range": "18.4 kJ/mol, 43% of their mean size", "signs": "agree"}, "entropy_at_298_K_J_mol_K": -169.4, "parting": ["Mo–Br 2.70 Å, order 0.57", "Al–I 2.59 Å, order 0.67"], "forming": ["Mo–I 2.77 Å, order 0.77", "Al–Br 2.38 Å, order 0.75"], "charge_on_the_first_reactants_atoms_e": 0.0}]}], "rates": {"no_saddle": "The methods enter only by the reaction's free energy, so their agreement says nothing of the rate's error.", "°C": [100, 200, 300, 400], "log10_rate_constant_cm3_per_molecule_and_s": {"hard spheres": [-9.8, -9.7, -9.7, -9.7]}, "ωB97M-V_log10_chance_per_collision": [0.0, 0.0, 0.0, 0.0], "ωB97M-V_limited_at_300_°C_by": "the reactants' meeting, so this is only a ceiling, and the need to line up can make the real rate far lower"}, "run_times": ["search over shapes, conformers and spins, with the learned potential OrbMol-v2, 4 runs (4 to 5 atoms): 13 to 17 s each on 4 vCPUs (AMD EPYC).", "ωB97X-D3(BJ) relaxations and vibrations, and single points in four functionals, in PySCF, 4 runs (4 to 5 atoms): 116 to 280 s each on 8 vCPUs (AMD EPYC).", "search for a reaction's path, with the learned potential OrbMol-v2 (9 atoms): 135 s on 16 vCPUs (Intel Xeon).", "ωB97X-D3(BJ) single points along a path, in PySCF, 2 runs (9 atoms): 667 to 845 s each on 16 vCPUs (AMD EPYC).", "ωB97X-D3(BJ) relaxation of a complex, its vibrations, and single points in four functionals, in PySCF, 3 runs (9 atoms): 1,932 to 3,077 s each on 16 vCPUs (AMD EPYC).", "CCSD(T) in a triple-zeta basis, and MP2 in that and a quadruple-zeta one, in PySCF, 4 runs (4 to 5 atoms): 284 to 796 s each on 8 vCPUs (AMD EPYC)."]}